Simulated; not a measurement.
{"formula": "LaNi3Ga2", "space_group": "P6/mmm", "property": "plasma frequency and Fermi velocity", "method": {"name": "r²SCAN", "program": "The DFT code and BoltzTraP2 26.3.1", "known_error": "In our tests on 28 metals, its plasma frequencies missed the measured ones by 13% in the median and were mostly too high, most of all in the magnets Fe and FeSn, at 1.7 and 2.6 times the measured."}, "notes": ["BoltzTraP2 interpolated the bands from 1056 irreducible k-points. The sums over the Fermi surface are at 300 K, without spin–orbit coupling. The plasma frequency is Drude's, unscreened. All electrons are taken to have one mean free path λ, which isn't calculated. Correlations that make electrons heavier are left out."], "structure": {"cell": {"a": 9.071, "c": 3.922}, "sites": [["La", "1a", 0, 0, 0], ["La", "2d", "1/3", "2/3", 0.5], ["Ni", "3f", 0.5, 0, 0], ["Ni", "6l", 0.1779, 0.3558, 0], ["Ga", "6k", 0.3166, 0, 0.5]], "relaxed_in": "r²SCAN", "starting_structure": "a guess, made by putting other elements into another crystal's structure, and relaxing or resizing it with learned potentials"}, "values": {"plasma_frequency_eV": 3.84, "rms_fermi_velocity_1e5_m_per_s": 4.15, "resistivity_times_mean_free_path_1e-16_ohm_m2": 14.8, "lowest_plasma_frequency_eV": 2.51, "highest_plasma_frequency_eV": 5.62, "resistivity_times_mean_free_path_along_best_axis_1e-16_ohm_m2": 7.42, "resistivity_times_mean_free_path_along_worst_axis_1e-16_ohm_m2": 29.3}, "ground_state": {"method": "r²SCAN", "program": "dft", "energy_above_hull_meV_per_atom": 7, "magnetic_order": "none"}, "notes_on_the_results": {"notes": ["The plasma frequency is 2.51 eV in the ab plane and 5.62 along c, with a root mean square of 3.84. On their own k-mesh, these sums have 0.51 states per eV and atom at the Fermi level.", "The resistivity times λ is 29.3 × 10⁻¹⁶ Ω m² in the ab plane and 7.42 along c, with a harmonic mean of 14.8."]}, "run_times": {"this_property": ["r²SCAN single point with band energies, 10 runs (18 atoms, 250 k-points): from 10 s (bands at 35 k-points) to 58 s (bands at 320 k-points) on 16 vCPUs (AMD EPYC), summing to 5.6 min.", "BoltzTraP2, band interpolation and Boltzmann transport, 5 runs (18 atoms, 11 bands): from 4 s (35 irreducible k-points) to 20 s (1,056 irreducible k-points) on 4 vCPUs (AMD EPYC), summing to 40 s.", "Together these used 92 vCPU-minutes."]}}